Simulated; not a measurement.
{"formula": "TlGdP2S6", "space_group": "P2_1", "property": "orbital make-up of the electronic states", "method": {"name": "r²SCAN+rVV10, with Löwdin's projections of the states", "program": "our DFT code", "known_error": "In our tests on 61 crystals, our DFT code and VASP agreed within 0.05 eV on a centre and 1 point on a share nine times in ten, but another choice of orbitals often changes a share by 10 to 60% of itself, and typically moves a centre by 0.1 eV, or by 0.3 for an early metal's d and 0.7 for a metal's p."}, "notes": ["Our DFT code projects the states on free atoms' orbitals, made orthogonal by Löwdin's method, and our own script averages over energy, so counts and shares are approximate.", "A shell's centre is the mean energy of the middle 80% of its filled states, over all its element's atoms, and its marks are the means around their 10% and 90% points. Its count includes its share of the bonds, so a formally empty shell has one too.", "r²SCAN puts Gd's filled 4f states about 3 eV too high, and its empty ones too low.", "Energies are from the valence-band top, and states are counted down to −12 eV, or −17 for Tl 6s, Tl 6p, Gd 5d, P 3p and S 3p. A shell may have gaps between its marks, so its centre is a mean and needn't be a level. Weight in a distant band can pull a mark far out, and the centre too.", "The shares of the highest filled and the lowest empty state are means over any states that are degenerate with them. Those within 0.3 eV can differ, since a flatter band nearby can outweigh that state.", "The rest of the states lies in shells that aren't named, such as most elements' outer s, or in no orbital, as between the atoms. Most metals' empty p shells aren't projected on, so their neighbours' counts and shares take in part of that weight.", "The d shell of Gd is wide enough to take in part of the neighbours' states, so its weight in the filled states can be too high.", "These states are calculated without spin–orbit coupling, which would split Gd 4f and Tl 6p.", "The remaining notes are on the crystal's structure and ground state.", "The gap in r²SCAN+rVV10 is typically 20 to 30% too narrow, by our tests.", "With spin–orbit coupling a gap in r²SCAN+rVV10 is usually too narrow, so it needn't be nearer the real one than the gap without.", "r²SCAN+rVV10 can choose the wrong magnetic order, or give one to a crystal that really has none."], "caution": "The crystal's structure or ground state is in some doubt; see the notes after the results.", "values": {"filled_shells": {"Tl 6s": {"electrons_per_atom": 2.0, "centre_eV": -3.64, "lower_mark_eV": -5.6, "upper_mark_eV": -0.4}, "Tl 6p": {"electrons_per_atom": 0.9, "centre_eV": null, "lower_mark_eV": null, "upper_mark_eV": -1.2}, "Gd 5d": {"electrons_per_atom": 1.7, "centre_eV": null, "lower_mark_eV": null, "upper_mark_eV": -1.2}, "Gd 4f": {"electrons_per_atom": 7.1, "centre_eV": -4.96, "lower_mark_eV": -5.0, "upper_mark_eV": -4.9}, "P 3p": {"electrons_per_atom": 2.9, "centre_eV": null, "lower_mark_eV": null, "upper_mark_eV": -3.0}, "S 3p": {"electrons_per_atom": 4.5, "centre_eV": -2.69, "lower_mark_eV": -6.1, "upper_mark_eV": -0.9}}, "shares_within_0.3_eV_of_the_valence_band_top_percent": {"S 3p": 69, "Tl 6s": 21, "P 3p": 2, "Gd 5d": 2, "Tl 6p": 1, "the rest": 5}, "shares_within_0.3_eV_of_the_conduction_band_bottom_percent": {"Gd 4f": 94, "Gd 5d": 2, "S 3p": 1, "P 3p": 1, "the rest": 2}, "shares_of_the_highest_filled_state_percent": {"S 3p": 66, "Tl 6s": 25, "P 3p": 2, "Gd 5d": 1, "Tl 6p": 1, "the rest": 5}, "shares_of_the_lowest_empty_state_percent": {"Gd 4f": 90, "S 3p": 3, "Gd 5d": 2, "P 3p": 1, "the rest": 5}, "other_spins_edge_below_the_valence_band_top_eV": 0.02, "other_spins_edge_above_the_conduction_band_bottom_eV": 0.1, "top_and_bottom_have_opposite_spins": true}, "structure": {"cell": {"a": 6.477, "b": 7.298, "c": 9.877, "beta": 91.76}, "sites": [["Tl", "2a", 0.1869, 0, -0.0042], ["Gd", "2a", 0.2878, 0.775, 0.4979], ["P", "2a", 0.1778, 0.2828, 0.3269], ["P", "2a", 0.3068, 0.5103, 0.2052], ["S", "2a", 0.0997, 0.7114, 0.2327], ["S", "2a", 0.0918, 0.6944, 0.7535], ["S", "2a", 0.1332, 0.401, 0.5122], ["S", "2a", 0.3409, 0.4237, 0.0178], ["S", "2a", 0.4082, 0.0899, 0.3316], ["S", "2a", 0.4366, 0.0803, 0.6768]], "relaxed_in": "r²SCAN+rVV10", "starting_structure": "a guess, made by putting other elements into another crystal's structure, and relaxing or resizing it with learned potentials"}, "ground_state": {"method": "r²SCAN+rVV10", "program": "our DFT code", "energy_above_hull_meV_per_atom": 0, "magnetic_order": "ferromagnetic", "kind_of_order_is_decided_in_this_method": false}, "notes_on_the_results": {"notes": ["Part of Tl 6p lies far down, among the s bands, which pull its lower mark down to −14.0 eV, and can pull its centre too, which comes out at −4.27 eV, so neither is given as a value.", "Part of Gd 5d lies far down, among the s bands, which pull its lower mark down to −12.4 eV, and can pull its centre too, which comes out at −3.84 eV, so neither is given as a value.", "Part of P 3p lies far down, among the s bands, which pull its lower mark down to −13.3 eV, and can pull its centre too, which comes out at −7.40 eV, so neither is given as a value.", "The remaining notes are on the crystal's structure and ground state.", "The magnetic order is undecided, since the lowest states are too close to rank with confidence."]}, "run_times": {"this_property": ["Our DFT code, r²SCAN+rVV10 single point with density of states (20 atoms, 48 k-points, 432-point k-mesh for the density of states, spin-polarised): 3.3 min on 16 vCPUs (AMD EPYC)."]}}